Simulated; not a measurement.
{"formula": "Hf8Pd3Zn", "space_group": "P4/mmm", "property": "Bader charges", "method": {"name": "r²SCAN, with Bader's analysis of the density", "program": "our DFT code", "known_error": "In our tests on over 100 crystals, our DFT code's and VASP's mean charges of an element differed by 0.01 e in the median, and by about 0.3 e at most, in perchlorates, where our DFT code's match a calculation with all the electrons."}, "notes": ["A Bader charge is not an oxidation state: in a salt it's usually smaller, and in an alloy it also counts how the atoms share the space.", "Our own script averages the atoms' charges, and gives any maximum of the density on a bond between two like atoms of a non-metal or metalloid to those atoms.", "Electrons between the atoms, as in an electride, count as an atom's unless the density has a maximum there.", "The values leave out spin–orbit coupling."], "caution": "Some of these results are doubtful; see the notes after them.", "structure": {"cell": {"a": 3.255, "c": 21.892}, "sites": [["Hf", "2g", 0, 0, 0.1701], ["Hf", "2g", 0, 0, 0.3281], ["Hf", "2h", 0.5, 0.5, 0.0787], ["Hf", "2h", 0.5, 0.5, 0.4201], ["Pd", "1a", 0, 0, 0], ["Pd", "2h", 0.5, 0.5, 0.2494], ["Zn", "1b", 0, 0, 0.5]], "relaxed_in": "r²SCAN", "starting_structure": "a guess, made by putting other elements into another crystal's structure, and relaxing or resizing it with learned potentials"}, "values": {"mean_charges_e": {"Hf": null, "Pd": -1.5, "Zn": -1.1}, "mean_basin_volumes_Å3": {"Hf": 17.5, "Pd": 22.3, "Zn": 20.1}, "electrons_outside_the_atoms_per_formula_unit": null}, "ground_state": {"method": "r²SCAN", "program": "our DFT code", "energy_above_hull_meV_per_atom": 0, "magnetic_order": "none"}, "notes_on_the_results": {"notes": ["The density has maxima away from the nuclei, whose 1.07 electrons per formula unit belong to no atom.", "Some are so faint that a small change of the density could remove them. Hf has +0.84 e with them and about +0.70 without, so its charge is not settled.", "The basins leave out 2% of the cell, where the density is under 0.001 electrons per bohr³ or belongs to no atom."]}, "run_times": {"this_property": ["Our DFT code, r²SCAN single point with Bader charges (12 atoms, 484 k-points): 2.8 min on 4 vCPUs (Intel Xeon)."]}}